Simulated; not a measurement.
{"formula": "In2HfSe3", "space_group": "P2_1/m", "property": "effective masses", "method": {"name": "r²SCAN+rVV10 without spin–orbit coupling or phonons, as the bare bands' conductivity masses, averaged over each edge's carriers at 300 K", "program": "The DFT code and BoltzTraP2 26.3.1", "known_error": "Our tests don't cover masses that fail their checks, or that are from a gap under 0.1 eV."}, "caution": "Some of these results are doubtful; see the notes after them.", "values": {"electron_mass_mₑ": null, "hole_mass_mₑ": null}, "structure": {"cell": {"a": 9.223, "b": 3.823, "c": 9.285, "beta": 100.01}, "sites": [["In", "2e", 0.0029, 0.25, 0.1811], ["In", "2e", 0.7529, 0.25, 0.5551], ["Hf", "2e", 0.4044, 0.25, 0.8272], ["Se", "2e", 0.1468, 0.25, 0.6587], ["Se", "2e", 0.4979, 0.25, 0.3292], ["Se", "2e", 0.679, 0.25, -0.0015]], "relaxed_in": "r²SCAN+rVV10", "starting_structure": "a guess, made by putting other elements into another crystal's structure, and relaxing or resizing it with learned potentials"}, "ground_state": {"method": "r²SCAN+rVV10", "program": "dft", "energy_above_hull_meV_per_atom": 47, "magnetic_order": "none"}, "notes_on_the_results": {"notes": ["Carrier masses, by BoltzTraP2 on the DFT code's bands in r²SCAN+rVV10 without spin–orbit coupling, whose gap is 0.09 eV. They are averaged over the carriers in all of a band edge's valleys at 300 K, with one relaxation time. Below, k is in the reciprocal axes of the conventional cell. The figures in these notes are only a guide, and aren't given as values.", "Electrons, whose edge lies at a point near k = (0.49, 0.46, −0.47): 0.20 mₑ along b, 0.43 along c and 0.88 normal to the bc plane, with a harmonic mean of 0.36. Their density-of-states mass, with all bands and valleys, is 0.74 mₑ. At the edge's own wavevector, the next band lies 0.26 eV higher. Among the states within 0.1 eV of the edge, that vertical distance falls to zero.", "Holes, whose edge lies at a point near k = (0.24, 0, −0.52): 0.14 mₑ at 3° from c, 0.81 along b and 1.66 at 3° from the normal to the bc plane, with a harmonic mean of 0.33. Their density-of-states mass, with all bands and valleys, is 0.87 mₑ. At the edge's own wavevector, the next band lies 1.24 eV lower. Among the states within 0.1 eV of the edge, that vertical distance falls to about 0.90 eV.", "With a gap under 0.1 eV the masses are unsure, since a slight error in the levels could close it, or change a light mass greatly.", "The remaining notes are on the crystal's structure and ground state.", "The crystal's relaxation moved far from the starting structure.", "In r²SCAN+rVV10, a gap as narrow as this crystal's is often half the real one, or less."]}, "run_times": {"this_property": ["r²SCAN+rVV10 single point with band energies, 6 runs (12 atoms, 72 k-points): from 9 s (bands at 56 k-points) to 35 s (bands at 320 k-points) on 16 vCPUs, summing to 1.9 min.", "r²SCAN+rVV10 single point with band energies (12 atoms, 72 k-points, bands at 2 k-points): 14 s on 4 vCPUs (Intel Xeon).", "BoltzTraP2, band interpolation and Boltzmann transport (12 atoms, 3 bands, 803 irreducible k-points): 22 s on 4 vCPUs (Intel Xeon).", "Together these used 33 vCPU-minutes."]}}